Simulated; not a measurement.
{"formula": "NaBa3NbS6", "space_group": "R-3c", "property": "effective masses", "method": {"name": "r²SCAN+rVV10 without spin–orbit coupling or phonons, as the bare bands' conductivity masses, averaged over each edge's carriers at 300 K", "program": "The DFT code and BoltzTraP2 26.3.1", "known_error": "In our tests against HSE06 with spin–orbit coupling, r²SCAN's mean masses were 8% off for the electrons of 12 semiconductors and 13% off for the holes of nine, which were mostly too light."}, "notes": ["A carrier's mass is the harmonic mean over directions.", "The distance to the next band is the least at one k-point, among the states within 0.1 eV of the edge.", "Coordinates of k are in the reciprocal axes of the conventional cell.", "The remaining notes are on the crystal's structure and ground state.", "The gap in r²SCAN+rVV10 is typically 20 to 30% too narrow, by our tests."], "caution": "Some of these results are doubtful; see the notes after them.", "structure": {"cell": {"a": 11.896, "c": 14.076}, "sites": [["Na", "6a", 0, 0, 0.25], ["Ba", "18e", 0.3709, 0, 0.25], ["Nb", "6b", 0, 0, 0], ["S", "36f", 0.0244, 0.1796, 0.3966]], "relaxed_in": "r²SCAN+rVV10", "starting_structure": "a guess, made by putting other elements into another crystal's structure, and relaxing or resizing it with learned potentials"}, "values": {"electron_mass_mₑ": 1.1, "electron_masses_by_direction_mₑ": {"in the ab plane": 1.4, "along c": 0.78}, "electron_density_of_states_mass_mₑ": 1.9, "effective_density_of_conduction_states_at_300_K_per_cm3": 6.5e+19, "conduction_bottom_at": "Γ", "distance_to_the_next_conduction_band_eV": 0.0, "hole_mass_mₑ": 2.4, "hole_masses_by_direction_mₑ": {"in the ab plane": 3.0, "along c": 1.7}, "hole_density_of_states_mass_mₑ": 5.9, "effective_density_of_valence_states_at_300_K_per_cm3": 3.6e+20, "valence_top_at": "zone-boundary point k = (0.5, 0.5, 0)", "distance_to_the_next_valence_band_eV": 0.0}, "ground_state": {"method": "r²SCAN+rVV10", "program": "dft", "energy_above_hull_meV_per_atom": 0, "magnetic_order": "none"}, "notes_on_the_results": {"notes": ["Two bands meet at the conduction bottom, to within 5 meV.", "HSE06 puts the valence top at Γ, so the holes' masses may differ from these.", "With spin–orbit coupling the valence top is at Γ, so the holes' masses may differ from these."]}, "run_times": {"this_property": ["r²SCAN+rVV10 single point with band energies, 6 runs (22 atoms, 3×3×3 k-mesh): from 13 s (bands at 16 k-points) to 33 s (bands at 254 k-points) on 16 vCPUs, summing to 2.2 min.", "BoltzTraP2, band interpolation and Boltzmann transport (22 atoms, 12 bands, 374 irreducible k-points): 10 s on 4 vCPUs (AMD EPYC).", "Together these used 36 vCPU-minutes."]}}